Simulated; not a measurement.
{"formula": "RbCmSe2", "space_group": "R-3m", "property": "Bader charges", "method": {"name": "r²SCAN+rVV10, with Bader's analysis of the density", "program": "our DFT code", "known_error": "In our tests on over 100 crystals, our DFT code's and VASP's mean charges of an element differed by 0.01 e in the median, and by about 0.3 e at most, in perchlorates, where our DFT code's match a calculation with all the electrons."}, "notes": ["A Bader charge is not an oxidation state: in a salt it's usually smaller, and in an alloy it also counts how the atoms share the space.", "Our own script averages the atoms' charges, and gives any maximum of the density on a bond between two like atoms of a non-metal or metalloid to those atoms.", "The values leave out spin–orbit coupling.", "The remaining notes are on the crystal's structure and ground state.", "Nearly all the compounds of Cm from which the hull is built are copies of like elements' compounds, so a missing competing phase is likelier than usual.", "The gap in r²SCAN+rVV10 is typically 20 to 30% too narrow, by our tests.", "With spin–orbit coupling a gap in r²SCAN+rVV10 is usually too narrow, so it needn't be nearer the real one than the gap without.", "r²SCAN+rVV10 can choose the wrong magnetic order, or give one to a crystal that really has none."], "values": {"mean_charges_e": {"Rb": 0.79, "Cm": 1.79, "Se": -1.29}, "mean_basin_volumes_Å3": {"Rb": 28.4, "Cm": 20.9, "Se": 38.2}}, "structure": {"cell": {"a": 4.285, "c": 23.696}, "sites": [["Rb", "3a", 0, 0, 0], ["Cm", "3b", 0, 0, 0.5], ["Se", "6c", 0, 0, 0.2337]], "relaxed_in": "r²SCAN+rVV10", "starting_structure": "a guess, made by putting other elements into another crystal's structure, with its cell estimated from like compounds, by learned potentials and a fit to DFT's volumes"}, "ground_state": {"method": "r²SCAN+rVV10", "program": "our DFT code", "energy_above_hull_meV_per_atom": 0, "magnetic_order": "antiferromagnetic"}, "run_times": {"this_property": ["Our DFT code, r²SCAN+rVV10 single point with Bader charges (8 atoms, 196 k-points, spin-polarised): 19 s on 16 vCPUs (AMD EPYC)."]}}